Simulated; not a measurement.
{"series": "Paramagnetic pairs with a vacancy of O in Hf₀.₅Zr₀.₅O₂ in hafnia's polar orthorhombic form, with Hf and Zr in alternate (001) planes, at the charge +1", "what_changes": "its partner (a small v is a vacancy)", "about": "These values are gathered from the members' own records, and the series may have further members that aren't given here. A pair of members is compared in the methods that have both. The methods disagree on it if two put it in opposite orders, each by more than any stated margin, and it's otherwise too close to tell if one is within that margin. Signs are counted likewise. A percentage is null where the mean size is within the margin. Agreement between methods doesn't show that they're right.", "quantities": [{"quantity": "the principal hyperfine coupling of ¹⁷⁷Hf, for the shell and along the axis where it's largest in HSE06, in MHz", "methods_and_checks": ["These are calculated by DFT in VASP, in HSE06, a dielectric-dependent PBE0, r²SCAN and PBEsol, all at HSE06's static structure, with no spin–orbit coupling. Even in the hybrids, a small isotropic part can be off by tens of per cent or more for that reason, as each record's tests on radicals show. Each cell has one k-point. For the same spin density a coupling goes as 1/S. Against measured couplings, HSE06's median error in size was 7% for nuclei other than transition-metal guests' own, which passed our check, and 39% for those, which missed it: d³ and d⁵ ions were too small, and the d⁷ and d⁸ ions of Co, Ni and Cu too large."], "members": [{"member": "C_O, S = 1/2", "note": "on site 3 of O's 4 kinds (2 Hf and 2 Zr at a mean 2.19 Å in the crystal) and site 4 of O's 4 kinds (2 Hf and 2 Zr at a mean 2.19 Å in the crystal); a small coupling of Zr is rough; never the lowest charge", "HSE06": -23.4, "DD-PBE0": -22.7, "r²SCAN": -29.8, "PBEsol": -18.5}, {"member": "Mg_Hf, S = 1/2", "note": "on site 2 of O's 4 kinds (2 Hf and 1 Zr at a mean 2.11 Å in the crystal); a small coupling of Zr is rough; never the lowest charge", "HSE06": -1.43, "DD-PBE0": -1.13, "r²SCAN": -1.13, "PBEsol": -1.72}, {"member": "Si_Hf, S = 1/2", "note": "on site 3 of O's 4 kinds (2 Hf and 2 Zr at a mean 2.19 Å in the crystal); a small coupling of Zr is rough; the PAW file's error in its metal's a is large; never the lowest charge", "r²SCAN": 151.0}, {"member": "Sr_Hf, S = 1/2", "note": "on site 2 of O's 4 kinds (2 Hf and 1 Zr at a mean 2.11 Å in the crystal); a small coupling of Zr is rough; never the lowest charge", "HSE06": -12.3, "DD-PBE0": -12.1, "r²SCAN": -13.9, "PBEsol": -12.5}, {"member": "W_Hf, S = 1/2", "note": "on site 3 of O's 4 kinds (2 Hf and 2 Zr at a mean 2.19 Å in the crystal); a small coupling of Zr is rough; the PAW file's error in its metal's a is large", "HSE06": 17.5, "DD-PBE0": 17.8, "r²SCAN": 17.9, "PBEsol": 19.8}, {"member": "v_O, S = 1/2", "note": "on site 1 of O's 4 kinds (1 Hf and 2 Zr at a mean 2.11 Å in the crystal) and site 3 of O's 4 kinds (2 Hf and 2 Zr at a mean 2.19 Å in the crystal); a small coupling of Zr is rough", "HSE06": 102.0, "DD-PBE0": 102.0, "r²SCAN": 103.0}]}, {"quantity": "the principal hyperfine coupling of ¹⁷O, for the shell and along the axis where it's largest in HSE06, in MHz", "methods_and_checks": ["These are calculated by DFT in VASP, in HSE06, a dielectric-dependent PBE0, r²SCAN and PBEsol, all at HSE06's static structure, with no spin–orbit coupling. Even in the hybrids, a small isotropic part can be off by tens of per cent or more for that reason, as each record's tests on radicals show. Each cell has one k-point. For the same spin density a coupling goes as 1/S. Against measured couplings, HSE06's median error in size was 7% for nuclei other than transition-metal guests' own, which passed our check, and 39% for those, which missed it: d³ and d⁵ ions were too small, and the d⁷ and d⁸ ions of Co, Ni and Cu too large."], "members": [{"member": "C_O, S = 1/2", "note": "on site 3 of O's 4 kinds (2 Hf and 2 Zr at a mean 2.19 Å in the crystal) and site 4 of O's 4 kinds (2 Hf and 2 Zr at a mean 2.19 Å in the crystal); a small coupling of Zr is rough; never the lowest charge", "HSE06": -61.7, "DD-PBE0": -61.1, "r²SCAN": -66.2, "PBEsol": -59.5}, {"member": "Mg_Hf, S = 1/2", "note": "on site 2 of O's 4 kinds (2 Hf and 1 Zr at a mean 2.11 Å in the crystal); a small coupling of Zr is rough; never the lowest charge", "HSE06": -295.0, "DD-PBE0": -285.0, "r²SCAN": -320.0, "PBEsol": -203.0}, {"member": "Si_Hf, S = 1/2", "note": "on site 3 of O's 4 kinds (2 Hf and 2 Zr at a mean 2.19 Å in the crystal); a small coupling of Zr is rough; the PAW file's error in its metal's a is large; never the lowest charge", "HSE06": -18.3, "DD-PBE0": -18.0, "r²SCAN": -22.4, "PBEsol": -14.8}, {"member": "Sr_Hf, S = 1/2", "note": "on site 2 of O's 4 kinds (2 Hf and 1 Zr at a mean 2.11 Å in the crystal); a small coupling of Zr is rough; never the lowest charge", "HSE06": -218.0, "DD-PBE0": -211.0, "r²SCAN": -233.0, "PBEsol": -174.0}, {"member": "W_Hf, S = 1/2", "note": "on site 3 of O's 4 kinds (2 Hf and 2 Zr at a mean 2.19 Å in the crystal); a small coupling of Zr is rough; the PAW file's error in its metal's a is large", "HSE06": -15.0, "DD-PBE0": -14.7, "r²SCAN": -18.8, "PBEsol": -11.3}, {"member": "v_O, S = 1/2", "note": "on site 1 of O's 4 kinds (1 Hf and 2 Zr at a mean 2.11 Å in the crystal) and site 3 of O's 4 kinds (2 Hf and 2 Zr at a mean 2.19 Å in the crystal); a small coupling of Zr is rough", "HSE06": -16.4, "DD-PBE0": -16.2, "r²SCAN": -18.6, "PBEsol": -14.1}], "agreement": {"margin": 1.0, "all methods": {"on_each_member's_sign": {"agree": 6, "disagree": 0}, "on_each_pair's_order": {"agree": 13, "disagree": 0, "too_close_to_tell": 2}}, "DD-PBE0 against HSE06": {"on_each_member's_sign": {"agree": 6, "disagree": 0}, "on_each_pair's_order": {"agree": 15, "disagree": 0}, "mean_difference": 3.07, "mean_absolute_difference_as_percent_of_the_mean_size": 2.9, "mean_absolute_difference_in_changes_between_members_as_percent_of_their_mean_size": 3.4}, "r²SCAN against HSE06": {"on_each_member's_sign": {"agree": 6, "disagree": 0}, "on_each_pair's_order": {"agree": 14, "disagree": 0, "too_close_to_tell": 1}, "mean_difference": -9.1, "mean_absolute_difference_as_percent_of_the_mean_size": 8.7, "mean_absolute_difference_in_changes_between_members_as_percent_of_their_mean_size": 7.2}, "PBEsol against HSE06": {"on_each_member's_sign": {"agree": 6, "disagree": 0}, "on_each_pair's_order": {"agree": 14, "disagree": 0, "too_close_to_tell": 1}, "mean_difference": 24.6, "mean_absolute_difference_as_percent_of_the_mean_size": 23.7, "mean_absolute_difference_in_changes_between_members_as_percent_of_their_mean_size": 28.0}}}, {"quantity": "the principal hyperfine coupling of ⁹¹Zr, for the shell and along the axis where it's largest in HSE06, in MHz", "methods_and_checks": ["These are calculated by DFT in VASP, in HSE06, a dielectric-dependent PBE0, r²SCAN and PBEsol, all at HSE06's static structure, with no spin–orbit coupling. Even in the hybrids, a small isotropic part can be off by tens of per cent or more for that reason, as each record's tests on radicals show. Each cell has one k-point. For the same spin density a coupling goes as 1/S. Against measured couplings, HSE06's median error in size was 7% for nuclei other than transition-metal guests' own, which passed our check, and 39% for those, which missed it: d³ and d⁵ ions were too small, and the d⁷ and d⁸ ions of Co, Ni and Cu too large."], "members": [{"member": "C_O, S = 1/2", "note": "on site 3 of O's 4 kinds (2 Hf and 2 Zr at a mean 2.19 Å in the crystal) and site 4 of O's 4 kinds (2 Hf and 2 Zr at a mean 2.19 Å in the crystal); a small coupling of Zr is rough; never the lowest charge", "HSE06": -61.0, "DD-PBE0": -60.7, "r²SCAN": -56.2, "PBEsol": -54.1}, {"member": "Mg_Hf, S = 1/2", "note": "on site 2 of O's 4 kinds (2 Hf and 1 Zr at a mean 2.11 Å in the crystal); a small coupling of Zr is rough; never the lowest charge", "HSE06": 14.0, "DD-PBE0": 13.7, "r²SCAN": 13.1, "PBEsol": 10.5}, {"member": "Si_Hf, S = 1/2", "note": "on site 3 of O's 4 kinds (2 Hf and 2 Zr at a mean 2.19 Å in the crystal); a small coupling of Zr is rough; the PAW file's error in its metal's a is large; never the lowest charge", "HSE06": -80.6, "DD-PBE0": -77.0, "r²SCAN": -75.6, "PBEsol": -76.0}, {"member": "Sr_Hf, S = 1/2", "note": "on site 2 of O's 4 kinds (2 Hf and 1 Zr at a mean 2.11 Å in the crystal); a small coupling of Zr is rough; never the lowest charge", "HSE06": 14.1, "DD-PBE0": 13.1, "r²SCAN": 12.5, "PBEsol": 10.5}, {"member": "W_Hf, S = 1/2", "note": "on site 3 of O's 4 kinds (2 Hf and 2 Zr at a mean 2.19 Å in the crystal); a small coupling of Zr is rough; the PAW file's error in its metal's a is large", "HSE06": 18.7, "DD-PBE0": 15.7, "r²SCAN": 14.5, "PBEsol": 8.83}, {"member": "v_O, S = 1/2", "note": "on site 1 of O's 4 kinds (1 Hf and 2 Zr at a mean 2.11 Å in the crystal) and site 3 of O's 4 kinds (2 Hf and 2 Zr at a mean 2.19 Å in the crystal); a small coupling of Zr is rough", "HSE06": -140.0, "DD-PBE0": -134.0, "r²SCAN": -131.0, "PBEsol": -131.0}], "agreement": {"margin": 1.0, "all methods": {"on_each_member's_sign": {"agree": 6, "disagree": 0}, "on_each_pair's_order": {"agree": 12, "disagree": 2, "too_close_to_tell": 1}}, "DD-PBE0 against HSE06": {"on_each_member's_sign": {"agree": 6, "disagree": 0}, "on_each_pair's_order": {"agree": 14, "disagree": 0, "too_close_to_tell": 1}, "mean_difference": 0.933, "mean_absolute_difference_as_percent_of_the_mean_size": 4.3, "mean_absolute_difference_in_changes_between_members_as_percent_of_their_mean_size": 5.2}, "r²SCAN against HSE06": {"on_each_member's_sign": {"agree": 6, "disagree": 0}, "on_each_pair's_order": {"agree": 14, "disagree": 0, "too_close_to_tell": 1}, "mean_difference": 2.02, "mean_absolute_difference_as_percent_of_the_mean_size": 7.8, "mean_absolute_difference_in_changes_between_members_as_percent_of_their_mean_size": 7.9}, "PBEsol against HSE06": {"on_each_member's_sign": {"agree": 6, "disagree": 0}, "on_each_pair's_order": {"agree": 12, "disagree": 2, "too_close_to_tell": 1}, "mean_difference": 0.588, "mean_absolute_difference_as_percent_of_the_mean_size": 11.4, "mean_absolute_difference_in_changes_between_members_as_percent_of_their_mean_size": 11.6}}}]}